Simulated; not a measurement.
{"formula": "Y3Mn2Sn7", "space_group": "Cmmm", "property": "Bader charges", "method": {"name": "r²SCAN, with Bader's analysis of the density", "program": "our DFT code", "known_error": "In our tests on over 100 crystals, our DFT code's and VASP's mean charges of an element differed by 0.01 e in the median, and by about 0.3 e at most, in perchlorates, where our DFT code's match a calculation with all the electrons."}, "notes": ["Sites are numbered by element in the order of the structure's list, and are given only where an element's atoms differ by 0.05 e or more.", "A Bader charge is not an oxidation state: in a salt it's usually smaller, and in an alloy it also counts how the atoms share the space.", "Our own script averages the atoms' charges, and gives any maximum of the density on a bond between two like atoms of a non-metal or metalloid to those atoms.", "Electrons between the atoms, as in an electride, count as an atom's unless the density has a maximum there.", "The values leave out spin–orbit coupling.", "The remaining notes are on the crystal's structure and ground state.", "r²SCAN can give a metal moments that are too large, or that the real one lacks, and can choose the wrong order."], "values": {"mean_charges_e": {"Y": 1.63, "Mn": 0.09, "Sn": -0.72}, "charges_of_unlike_sites_e": {"Y1": 1.59, "Y2": 1.65, "Sn1": -0.54, "Sn2": -1.06, "Sn3": -0.63, "Sn4": -0.58}, "mean_basin_volumes_Å3": {"Y": 18.3, "Mn": 16.3, "Sn": 30.0}}, "structure": {"cell": {"a": 4.806, "b": 27.776, "c": 4.454}, "sites": [["Y", "2a", 0, 0, 0], ["Y", "4j", 0, 0.3158, 0.5], ["Mn", "4i", 0, 0.1301, 0], ["Sn", "2c", 0.5, 0, 0.5], ["Sn", "4i", 0, 0.2222, 0], ["Sn", "4i", 0, 0.4091, 0], ["Sn", "4j", 0, 0.0833, 0.5]], "relaxed_in": "r²SCAN", "starting_structure": "a guess, made by putting other elements into a known structure and scaling its cell"}, "ground_state": {"method": "r²SCAN", "program": "our DFT code", "energy_above_hull_meV_per_atom": 147, "magnetic_order": "antiferromagnetic"}, "run_times": {"this_property": ["Our DFT code, r²SCAN single point with Bader charges (24 atoms, 140 k-points, spin-polarised): 67 s on 16 vCPUs (AMD EPYC)."]}}